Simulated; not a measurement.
{"series": "The midpoint of the slip by 1/6[1 1 -2] on (1 1 1) in fcc Al(1−x)Li(x)", "what_changes": "the composition", "about": "These values are gathered from the members' own records, and the series may have further members that aren't given here. A pair of members is compared in the methods that have both. The methods disagree on it if two put it in opposite orders, each by more than any stated margin, and it's otherwise too close to tell if one is within that margin. Signs are counted likewise. A percentage is null where the mean size is within the margin. Agreement between methods doesn't show that they're right.", "quantities": [{"quantity": "the fault's energy, in mJ/m²", "methods_and_checks": ["r²SCAN relaxed a member in the DFT code, with plane waves and PAW, and any other functional is a single point on that structure, scaled to its own volume but for HSE06 and TASK. The energy of slip hasn't been checked against measurements."], "members": [{"member": "x = 0", "r2SCAN": 209.0, "PBEsol": 162.0, "RPBE": 147.0}, {"member": "x = 0.083", "note": "Its 3 quasirandom cells span 2.5 mJ/m².", "r2SCAN": 189.0, "PBEsol": 160.0, "RPBE": 146.0}], "agreement": {"margin": 3.0, "all methods": {"on_each_member's_sign": {"agree": 2, "disagree": 0}, "on_each_pair's_order": {"agree": 0, "disagree": 0, "too_close_to_tell": 1}}, "PBEsol against r2SCAN": {"on_each_member's_sign": {"agree": 2, "disagree": 0}, "on_each_pair's_order": {"agree": 0, "disagree": 0, "too_close_to_tell": 1}, "mean_difference": -38.0, "mean_absolute_difference_as_percent_of_the_mean_size": 19.1, "mean_absolute_difference_in_changes_between_members_as_percent_of_their_mean_size": 90.0}, "RPBE against r2SCAN": {"on_each_member's_sign": {"agree": 2, "disagree": 0}, "on_each_pair's_order": {"agree": 0, "disagree": 0, "too_close_to_tell": 1}, "mean_difference": -52.5, "mean_absolute_difference_as_percent_of_the_mean_size": 26.4, "mean_absolute_difference_in_changes_between_members_as_percent_of_their_mean_size": 95.0}}}]}